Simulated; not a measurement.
{"series": "Adsorption of the compounds MCp2 on Mo(110), with half a layer of O in threefold hollows (2×1)", "what_changes": "the central atom M", "about": "These values are gathered from the members' own records, and the series may have further members that aren't given here. A pair of members is compared in the methods that have both. The methods disagree on it if two put it in opposite orders, each by more than any stated margin, and it's otherwise too close to tell if one is within that margin. Signs are counted likewise. A percentage is null where the mean size is within the margin. Agreement between methods doesn't show that they're right.", "quantities": [{"quantity": "adsorption energy, in eV", "methods_and_checks": ["Plane-wave PAW DFT, with one adsorbate in a periodic slab's cell. A learned potential proposed the poses, r²SCAN+rVV10 relaxed the best, and the other functionals took its lowest structure, which they relaxed again on metals and left as it was elsewhere, so another form may be lower in them. Each value is for the lowest structure found in which the adsorbate stays whole, counted from the clean slab and the free adsorbate, and is negative for binding. A member that reacted in every start, or in effect in its lowest structure, is missing. Reactions weren't searched for and no barrier was calculated, so a member with no remark on a lower product may be only metastable too. Members can also differ in their cell, as each one's coverage shows, and unlike surfaces in their slab's thickness and in how fully they're ended."], "members": [{"member": "MgCp2", "note": "0.9 per nm²; Mg bonded to the surface's O at 2.05 Å, with 4 Mg–C bonds much stretched; its class is unchecked against measurements; its own record has a doubt", "r²SCAN+rVV10": -1.88, "rev-vdW-DF2": -1.65, "vdW-DF2": -1.32}, {"member": "CoCp2", "note": "0.9 per nm²; no bond to the surface; its class is unchecked against measurements", "r²SCAN+rVV10": -1.36, "rev-vdW-DF2": -1.39, "vdW-DF2": -1.1}, {"member": "RuCp2", "note": "0.9 per nm²; no bond to the surface; its class is unchecked against measurements", "r²SCAN+rVV10": -0.82, "rev-vdW-DF2": -0.65, "vdW-DF2": -0.58}], "agreement": {"margin": 0.05, "all methods": {"on_each_member's_sign": {"agree": 3, "disagree": 0}, "on_each_pair's_order": {"agree": 3, "disagree": 0}}, "rev-vdW-DF2 against r²SCAN+rVV10": {"on_each_member's_sign": {"agree": 3, "disagree": 0}, "on_each_pair's_order": {"agree": 3, "disagree": 0}, "mean_difference": 0.123, "mean_absolute_difference_as_percent_of_the_mean_size": 10.6, "mean_absolute_difference_in_changes_between_members_as_percent_of_their_mean_size": 24.5}, "vdW-DF2 against r²SCAN+rVV10": {"on_each_member's_sign": {"agree": 3, "disagree": 0}, "on_each_pair's_order": {"agree": 3, "disagree": 0}, "mean_difference": 0.353, "mean_absolute_difference_as_percent_of_the_mean_size": 26.1, "mean_absolute_difference_in_changes_between_members_as_percent_of_their_mean_size": 30.2}}}]}